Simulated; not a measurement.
{"formula": "Tc2O3F3", "space_group": "R-3", "property": "magnetic ground state among collinear orders", "method": {"name": "r²SCAN", "program": "dft", "known_error": "On oxides and halides that come out as metals without a U in our tests, it told rightly whether a magnet has a net moment or is an antiferromagnet in 25 of 44, and gave moments to 32 of 38 that have no magnetic order. Its competing phases and elements may have used any of our builds. Put on one zero, their energies agreed within 0.13 meV per atom in nine of ten, but about one magnetic run in fifty ended in another state."}, "notes": ["The moments are spins alone, and a site's is that within a sphere whose radius is about 0.4 of its atom's shortest bond. That holds only a third to three quarters of a 4d or 5d ion's spin.", "A label such as Tc1 counts that element's sites, in the structure's order.", "Without a U, r²SCAN can turn an insulating oxide or halide with moments into a metal.", "r²SCAN can give a metal moments that are too large, or that the real one lacks, and can choose the wrong order."], "caution": "Some of these results are doubtful; see the notes after them.", "structure": {"cell": {"a": 10.752, "c": 13.067}, "sites": [["Tc", "6c", 0, 0, 0.2347], ["Tc", "18f", 0.0012, 0.4961, 0.2371], ["O", "18f", 0.0206, 0.7594, 0.4796], ["O", "18f", 0.0509, 0.8864, 0.1692], ["F", "18f", 0.0273, 0.7696, 0.9748], ["F", "18f", 0.043, 0.88, 0.6635]], "relaxed_in": "r²SCAN", "starting_structure": "a guess, made by putting other elements into another crystal's structure, and relaxing or resizing it with learned potentials"}, "values": {"magnetic_order": "antiferromagnetic", "kind_of_order_is_decided_in_this_method": true, "net_moment_μB_per_formula_unit": 0.0, "site_moments_μB": {"Tc1": [0.42, -0.42], "Tc2": [0.88, -0.88], "O2": [0.03, -0.03]}, "list_of_orders": [{"order": "the ground state's order (spins opposed in all of the Tc2–Tc2 pairs at 3.60 Å, all of the Tc1–Tc2 pairs at 3.60 Å, all of the Tc2–Tc2 pairs at 4.00 Å and all of the Tc1–Tc1 pairs at 6.13 Å)", "energy_meV_per_magnetic_atom": -100}, {"order": "spins opposed in all of the Tc2–Tc2 pairs at 3.60 Å, all of the Tc1–Tc2 pairs at 3.60 Å, none of the Tc2–Tc2 pairs at 4.00 Å and none of the Tc1–Tc1 pairs at 6.13 Å", "energy_meV_per_magnetic_atom": -89}, {"order": "spins opposed in none of the Tc2–Tc2 pairs at 3.60 Å, all of the Tc1–Tc2 pairs at 3.60 Å, none of the Tc2–Tc2 pairs at 4.00 Å and none of the Tc1–Tc1 pairs at 6.13 Å (0.5 μB on Tc)", "energy_meV_per_magnetic_atom": -3.7}, {"order": "parallel spins on Tc1 (0.3 μB on only 1/4 of the Tc)", "energy_meV_per_magnetic_atom": 0}]}, "ground_state": {"method": "r²SCAN", "program": "dft", "energy_above_hull_meV_per_atom": 0}, "notes_on_the_results": {"notes": ["By their coarse meshes of k-points, the list's energies can be several meV off.", "Spins are opposed in all of the Tc2–Tc2 pairs at 3.60 Å and in all at 4.00 Å. The spins form alternating (001) layers, 1.8 to 2.5 Å apart. The pairs that O or F bridges at over 140° are Tc–O–Tc at 3.60 Å (160 to 161°), all opposed; and Tc–F–Tc at 4.01 Å (155°), all opposed.", "This is the lowest state found from 41 collinear starts. The list's distances and energies, per magnetic atom, are from rougher runs with fewer k-points, on one structure close to the final one. With the two compared states relaxed and with the full k-points, this state lies 80 meV per magnetic atom below the state without moments. The list leaves out further states, from +0.5 up. The atoms that count as magnetic here are 3/4 of the Tc.", "The ground state's Fermi level lies about 0.4 eV below a gap of about 0.5 eV, with 4 holes between them for every 32 atoms."]}}